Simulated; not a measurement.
{"formula": "Fr4BrCl3", "space_group": "Cmmm", "property": "effective masses", "method": {"name": "r²SCAN+rVV10 without spin–orbit coupling or phonons, as the bare bands' conductivity masses, averaged over each edge's carriers at 300 K", "program": "The DFT code and BoltzTraP2 26.3.1", "known_error": "In our tests against HSE06 with spin–orbit coupling, r²SCAN's mean masses were 8% off for the electrons of 12 semiconductors and 13% off for the holes of nine, which were mostly too light."}, "notes": ["A carrier's mass is the harmonic mean over directions.", "The distance to the next band is the least at one k-point, among the states within 0.1 eV of the edge.", "Spin–orbit coupling on its heavy atoms can change the masses markedly.", "Coordinates of k are in the reciprocal axes of the conventional cell.", "The remaining notes are on the crystal's structure and ground state.", "Nearly all the compounds of Fr from which the hull is built are copies of like elements' compounds, so a missing competing phase is likelier than usual.", "The gap of a halide in r²SCAN+rVV10 is typically 25 to 35% too narrow, by our tests.", "With spin–orbit coupling a gap in r²SCAN+rVV10 is usually too narrow, so it needn't be nearer the real one than the gap without."], "values": {"electron_mass_mₑ": 0.36, "electron_density_of_states_mass_mₑ": 0.35, "effective_density_of_conduction_states_at_300_K_per_cm3": 5.3e+18, "conduction_bottom_at": "Γ", "distance_to_the_next_conduction_band_eV": 0.82, "hole_mass_mₑ": 2.7, "hole_masses_by_direction_mₑ": {"along a": 2.6, "along c": 2.6, "along b": 2.9}, "hole_density_of_states_mass_mₑ": 8.9, "effective_density_of_valence_states_at_300_K_per_cm3": 6.6e+20, "valence_top_at": "zone-boundary point k = (0, 1, 0.5)", "distance_to_the_next_valence_band_eV": 0.0}, "structure": {"cell": {"a": 10.105, "b": 14.291, "c": 5.052}, "sites": [["Fr", "4g", 0.2413, 0, 0], ["Fr", "4j", 0, 0.2458, 0.5], ["Br", "2c", 0.5, 0, 0.5], ["Cl", "2d", 0, 0, 0.5], ["Cl", "4e", 0.25, 0.25, 0]], "relaxed_in": "r²SCAN+rVV10", "starting_structure": "a guess, made by putting other elements into another crystal's structure, with its cell estimated from like compounds, by learned potentials and a fit to DFT's volumes"}, "ground_state": {"method": "r²SCAN+rVV10", "program": "dft", "energy_above_hull_meV_per_atom": 52, "magnetic_order": "none"}, "run_times": {"this_property": ["r²SCAN+rVV10 single point with band energies (8 atoms, 32 k-points, bands at 33 k-points): 35 s on 4 vCPUs (Intel Xeon).", "r²SCAN+rVV10 single point with band energies, 5 runs (8 atoms, 32 k-points): from 11 s (bands at 188 k-points) to 36 s (bands at 320 k-points) on 16 vCPUs (AMD EPYC), summing to 1.8 min.", "BoltzTraP2, band interpolation and Boltzmann transport (8 atoms, 9 bands, 570 irreducible k-points): 15 s on 4 vCPUs (AMD EPYC).", "Together these used 31 vCPU-minutes."]}}